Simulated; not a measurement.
{"formula": "Ba2BeAs2", "space_group": "Ibam", "property": "band gap", "method": {"name": "HSE06, without phonons or spin–orbit coupling, but for the values that name the coupling", "program": "dft", "known_error": "In our tests on 150 semiconductors to which it gave 1 to 4 eV, HSE06 missed the measured gap by 0.3 eV on average, and was up to about 1 eV too narrow in ionic ones."}, "notes": ["HSE06's band edges were sought on its k-mesh, at points where the ground state's bands lie at or near their edges, and where its own levels pointed to a narrower gap. So a place that symmetry doesn't fix is usually taken from those bands, and is only rough.", "Coordinates of k are in the reciprocal axes of the conventional cell."], "values": {"band_gap_eV": 1.06, "gap_type": "indirect", "valence_top_at": "near k = (0.5, 0, 0)", "conduction_bottom_at": "zone-boundary point k = (0, 1, 0)", "least_direct_gap_eV": 1.12, "least_direct_gap_at": "zone-boundary point k = (0, 1, 0)", "band_gap_with_spin_orbit_eV": 1.05}, "structure": {"cell": {"a": 6.778, "b": 13.286, "c": 6.303}, "sites": [["Ba", "8j", 0.1963, 0.3613, 0], ["Be", "4a", 0, 0, 0.25], ["As", "8j", 0.1855, 0.1002, 0]], "relaxed_in": "r²SCAN+rVV10", "starting_structure": "a guess, made by putting other elements into another crystal's structure, and relaxing or resizing it with learned potentials"}, "ground_state": {"method": "r²SCAN+rVV10", "program": "dft", "energy_above_hull_meV_per_atom": 0, "band_gap_eV": 0.74, "magnetic_order": "none"}, "notes_on_the_results": {"notes": ["The gap with spin–orbit coupling is HSE06's, less the 0.01 eV that the coupling takes from the gap in r²SCAN on this structure."]}, "run_times": {"this_property": ["HSE06 single point with band energies, 2 runs (10 atoms, 48 k-points): 17 s (bands at 2 k-points) and 27 s (bands at 1 k-point) on 16 vCPUs (Intel Xeon).", "r²SCAN single point, 2 runs (10 atoms): 11 s (32 k-points) and 19 s (128 k-points) on 4 vCPUs (Intel Xeon).", "r²SCAN single point with band energies (10 atoms, 75 k-points, bands at 95 k-points): 7 s on 16 vCPUs (AMD EPYC).", "r²SCAN single point with band energies (10 atoms, 75 k-points, bands at 18 k-points): 15 s on 4 vCPUs (Intel Xeon).", "r²SCAN+SOC single point with band energies (10 atoms, 48 k-points, with a search for the band edges over many further k-points): 29 s on 16 vCPUs (Intel Xeon).", "Together these used 24 vCPU-minutes.", "Of these, the runs added for a study of the band edges with spin–orbit coupling (methods run: r²SCAN, r²SCAN+SOC) used 13 vCPU-minutes.", "A calculation may also rest on runs that weren't added for it."]}}